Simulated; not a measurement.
{"solid": "Nb4N5", "about": "A crystal that was tested as a rival to conductors in their atomic layer deposition. It may be unstable, or no solid at these temperatures. It was relaxed from a database's structure, with no shaking. No other forms were searched, so this needn't be the lowest or the usual one.", "method": "Plane-wave PAW DFT, with no Hubbard U or spin–orbit coupling. rev-vdW-DF2 made the structures, and the other functionals are single points on those. Each energy had a search for lower electronic states, and is extrapolated to no smearing. optB88-vdW is close kin to rev-vdW-DF2, so their agreement shows little, and RPBE has no dispersion, which leaves layered and molecular crystals strained or unbound. Every functional's thermal terms come from rev-vdW-DF2's harmonic phonons (by phonopy), at a fixed volume, with no electronic, magnetic or configurational entropy. Melting, sublimation and other changes of phase are ignored.", "lab_check": "This sort of solid hasn't been checked against measurements here.", "formation_in_eV_an_atom": {"from": "solid Nb and N₂ as an ideal gas at 1 bar", "static_energy": {"rev-vdW-DF2": -1.205, "r²SCAN+rVV10": -1.298, "optB88-vdW": -1.234, "RPBE": -0.869}, "agreement_on_that": "The methods agree on the sign, and range over 0.43 eV an atom, or 37% of their mean.", "enthalpy_at_298_K": {"rev-vdW-DF2": -1.206, "r²SCAN+rVV10": -1.298, "optB88-vdW": -1.235, "RPBE": -0.87}, "free_energy_at_200_°C": {"rev-vdW-DF2": -0.954, "r²SCAN+rVV10": -1.047, "optB88-vdW": -0.983, "RPBE": -0.618}, "free_energy_at_300_°C": {"rev-vdW-DF2": -0.902, "r²SCAN+rVV10": -0.995, "optB88-vdW": -0.931, "RPBE": -0.566}, "free_energy_at_400_°C": {"rev-vdW-DF2": -0.851, "r²SCAN+rVV10": -0.943, "optB88-vdW": -0.88, "RPBE": -0.515}}, "in_rev-vdW-DF2": {"space_group": "I4/m (87)", "volume_in_Å³_an_atom": 11.23, "shortest_distances_in_Å": {"Nb–Nb": 2.946, "N–N": 2.953, "N–Nb": 2.083}, "structure": {"cell": {"a_Å": 5.309, "b_Å": 5.309, "c_Å": 5.309, "alpha": 99.371, "beta": 99.371, "gamma": 132.404}, "fractional_positions": "Nb 0.6046 0.7846 0.3893; Nb 0.2154 0.6046 0.8200; Nb 0.7846 0.3954 0.1800; Nb 0.3954 0.2154 0.6107; N 0.5000 0.5000 0.0000; N 0.9076 0.6940 0.6016; N 0.3060 0.9076 0.2135; N 0.6940 0.0924 0.7865; N 0.0924 0.3060 0.3984"}, "phonons": {"atoms_in_the_supercell": 36, "highest_in_cm⁻¹_with_no_LO–TO_splitting": 676, "zero_point_energy_in_eV_an_atom": 0.069, "entropy_at_298_K_in_J/K_a_mole_of_formula_units": 162.0}}, "run_times": ["rev-vdW-DF2 relaxation of a crystal (9 atoms): 13 s on 16 vCPUs (AMD EPYC).", "rev-vdW-DF2 single point, with a search for lower electronic states (9 atoms): 35 s on 16 vCPUs (AMD EPYC).", "r²SCAN+rVV10 single point, with a search for lower electronic states (9 atoms): 49 s on 16 vCPUs (AMD EPYC).", "optB88-vdW single point, with a search for lower electronic states (9 atoms): 31 s on 16 vCPUs (AMD EPYC).", "RPBE single point, with a search for lower electronic states (9 atoms): 19 s on 16 vCPUs (AMD EPYC).", "rev-vdW-DF2 forces for phonopy's finite displacements, in the DFT code (36 atoms): 70 s on 16 vCPUs (AMD EPYC)."]}